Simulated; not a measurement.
{"series": "Ar in elemental metals, between the sites", "what_changes": "the host", "about": "These values are gathered from the members' own records, and the series may have further members that aren't given here. A pair of members is compared in the methods that have both. The methods disagree on it if two put it in opposite orders, each by more than any stated margin, and it's otherwise too close to tell if one is within that margin. Signs are counted likewise. A percentage is null where the mean size is within the margin. Agreement between methods doesn't show that they're right.", "quantities": [{"quantity": "the static solution energy from the guest's element, in eV", "methods_and_checks": [{"for": ["Al", "Ti", "Cu", "Mo", "Ru", "Rh", "Pd", "Ta", "W", "β-W", "Ir", "Pt"], "about": "The guest's element is taken as Ar gas. Calculated in VASP, in an ideal crystal, at r²SCAN's structures, which began from learned potentials' searches. The other methods are single points. We found no sound measurement for this sort of guest and host, so these values are unchecked."}, {"for": ["Co", "fcc Co", "Ni"], "about": "The guest's element is taken as Ar gas. Calculated in VASP, in an ideal crystal, at RPBE's structures, which began from learned potentials' searches. The other methods are single points. We found no sound measurement for this sort of guest and host, so these values are unchecked."}], "members": [{"member": "Al", "note": "In its lowest form the guest has taken a host atom's site, and pushed that atom out. Its own record lists a doubt.", "r²SCAN": 8.39, "r²SCAN+rVV10": 8.29, "PBEsol": 7.28, "RPBE": 7.62}, {"member": "Ti", "r²SCAN": 6.12, "r²SCAN+rVV10": 5.96, "PBEsol": 5.72, "RPBE": 6.63}, {"member": "Co", "note": "Its own record lists a doubt.", "RPBE": 11.29, "r²SCAN": 11.07, "PBEsol": 11.37}, {"member": "fcc Co", "note": "Its own record lists a doubt.", "RPBE": 10.76, "r²SCAN": 11.42, "PBEsol": 10.69}, {"member": "Ni", "note": "In its lowest form the guest has taken a host atom's site, and pushed that atom out. Its own record lists a doubt.", "RPBE": 10.92, "r²SCAN": 11.36, "PBEsol": 10.95}, {"member": "Cu", "note": "In its lowest form the guest has taken a host atom's site, and pushed that atom out. Its own record lists a doubt.", "r²SCAN": 9.17, "r²SCAN+rVV10": 9.37, "PBEsol": 9.16, "RPBE": 8.47}, {"member": "Mo", "r²SCAN": 12.87, "r²SCAN+rVV10": 12.8, "PBEsol": 12.21, "RPBE": 12.87}, {"member": "Ru", "note": "Its own record lists a doubt.", "r²SCAN": 14.09, "r²SCAN+rVV10": 14.06, "PBEsol": 13.77, "RPBE": 14.04}, {"member": "Rh", "note": "Its own record lists a doubt.", "r²SCAN": 12.42, "r²SCAN+rVV10": 12.47, "PBEsol": 12.49, "RPBE": 12.3}, {"member": "Pd", "note": "In its lowest form the guest has taken a host atom's site, and pushed that atom out. Its own record lists a doubt.", "r²SCAN": 8.36, "r²SCAN+rVV10": 8.51, "PBEsol": 9.08, "RPBE": 8.2}, {"member": "Ta", "r²SCAN": 8.62, "r²SCAN+rVV10": 8.46, "PBEsol": 8.46, "RPBE": 9.16}, {"member": "W", "note": "Its own record lists a doubt.", "r²SCAN": 15.41, "r²SCAN+rVV10": 15.33, "PBEsol": 14.47, "RPBE": 15.24}, {"member": "β-W", "r²SCAN": 13.83, "r²SCAN+rVV10": 13.67, "PBEsol": 12.81, "RPBE": 13.79}, {"member": "Ir", "note": "Its own record lists a doubt.", "r²SCAN": 15.71, "r²SCAN+rVV10": 15.7, "PBEsol": 15.5, "RPBE": 15.58}, {"member": "Pt", "note": "In its lowest form the guest has taken a host atom's site, and pushed that atom out. Its own record lists a doubt.", "r²SCAN": 10.51, "r²SCAN+rVV10": 10.71, "PBEsol": 11.16, "RPBE": 10.27}], "agreement": {"margin": 0.03, "all methods": {"on_each_member's_sign": {"agree": 15, "disagree": 0}, "on_each_pair's_order": {"agree": 96, "disagree": 8, "too_close_to_tell": 1}}, "PBEsol against r²SCAN": {"on_each_member's_sign": {"agree": 15, "disagree": 0}, "on_each_pair's_order": {"agree": 97, "disagree": 7, "too_close_to_tell": 1}, "mean_difference": -0.282, "mean_absolute_difference_as_percent_of_the_mean_size": 4.6, "mean_absolute_difference_in_changes_between_members_as_percent_of_their_mean_size": 20.0}, "RPBE against r²SCAN": {"on_each_member's_sign": {"agree": 15, "disagree": 0}, "on_each_pair's_order": {"agree": 100, "disagree": 4, "too_close_to_tell": 1}, "mean_difference": -0.147, "mean_absolute_difference_as_percent_of_the_mean_size": 2.8, "mean_absolute_difference_in_changes_between_members_as_percent_of_their_mean_size": 13.5}, "r²SCAN+rVV10 against r²SCAN": {"on_each_member's_sign": {"agree": 12, "disagree": 0}, "on_each_pair's_order": {"agree": 64, "disagree": 1, "too_close_to_tell": 1}, "mean_difference": -0.0142, "mean_absolute_difference_as_percent_of_the_mean_size": 1.0, "mean_absolute_difference_in_changes_between_members_as_percent_of_their_mean_size": 4.2}}}, {"quantity": "the static migration barrier in the easiest direction, in eV", "methods_and_checks": [{"for": ["Al", "Ti", "Cu", "Mo", "Ru", "Rh", "Pd", "Ta", "W", "β-W", "Ir", "Pt"], "about": "Calculated in VASP, in an ideal crystal, at r²SCAN's structures, which began from learned potentials' searches. The other methods are single points. We found no sound measurement for this sort of guest and host, so these values are unchecked."}, {"for": ["Co", "fcc Co", "Ni"], "about": "Calculated in VASP, in an ideal crystal, at RPBE's structures, which began from learned potentials' searches. The other methods are single points. We found no sound measurement for this sort of guest and host, so these values are unchecked."}], "members": [{"member": "Al", "note": "In its lowest form the guest has taken a host atom's site, and pushed that atom out. With vacancies in equilibrium, r²SCAN has only about 10^-21 of the guests as interstitials at 400 °C. Its own record lists a doubt.", "r²SCAN": 0.7, "r²SCAN+rVV10": 0.69, "PBEsol": 0.64, "RPBE": 0.75}, {"member": "Ti", "note": "With vacancies in equilibrium, r²SCAN has only about 10^-4 of the guests as interstitials at 400 °C.", "r²SCAN": 0.93, "r²SCAN+rVV10": 0.96, "RPBE": 0.75}, {"member": "Co", "note": "With vacancies in equilibrium, RPBE has only about 10^-26 of the guests as interstitials at 400 °C. Its own record lists a doubt.", "RPBE": 0.28, "r²SCAN": 0.38, "PBEsol": 0.27}, {"member": "fcc Co", "note": "With vacancies in equilibrium, RPBE has only about 10^-22 of the guests as interstitials at 400 °C. Its own record lists a doubt.", "RPBE": 0.39, "r²SCAN": 0.68, "PBEsol": 0.4}, {"member": "Ni", "note": "In its lowest form the guest has taken a host atom's site, and pushed that atom out. With vacancies in equilibrium, RPBE has only about 10^-27 of the guests as interstitials at 400 °C. Its own record lists a doubt.", "r²SCAN": 0.29}, {"member": "Cu", "note": "In its lowest form the guest has taken a host atom's site, and pushed that atom out. With vacancies in equilibrium, r²SCAN has only about 10^-23 of the guests as interstitials at 400 °C. Its own record lists a doubt.", "r²SCAN+rVV10": 0.37, "PBEsol": 0.29, "RPBE": 0.53}, {"member": "Mo", "note": "With vacancies in equilibrium, r²SCAN has only about 10^-33 of the guests as interstitials at 400 °C.", "r²SCAN": 0.2, "PBEsol": 0.16, "RPBE": 0.18}, {"member": "Ru", "note": "With vacancies in equilibrium, r²SCAN has only about 10^-40 of the guests as interstitials at 400 °C. Its own record lists a doubt.", "r²SCAN": 0.91, "r²SCAN+rVV10": 0.92, "PBEsol": 0.9, "RPBE": 0.81}, {"member": "Rh", "note": "With vacancies in equilibrium, r²SCAN has only about 10^-41 of the guests as interstitials at 400 °C. Its own record lists a doubt.", "r²SCAN": 0.61, "r²SCAN+rVV10": 0.65, "PBEsol": 0.7, "RPBE": 0.51}, {"member": "Pd", "note": "In its lowest form the guest has taken a host atom's site, and pushed that atom out. With vacancies in equilibrium, r²SCAN has only about 10^-27 of the guests as interstitials at 400 °C. Its own record lists a doubt.", "r²SCAN+rVV10": 0.15, "PBEsol": 0.06, "RPBE": 0.36}, {"member": "Ta", "note": "With vacancies in equilibrium, r²SCAN has only about 10^-11 of the guests as interstitials at 400 °C.", "r²SCAN": 0.64, "r²SCAN+rVV10": 0.67, "PBEsol": 0.65, "RPBE": 0.5}, {"member": "W", "note": "With vacancies in equilibrium, r²SCAN has only about 10^-41 of the guests as interstitials at 400 °C. Its own record lists a doubt.", "r²SCAN": 0.31, "r²SCAN+rVV10": 0.3, "PBEsol": 0.27, "RPBE": 0.29}, {"member": "β-W", "note": "With vacancies in equilibrium, r²SCAN has only about 10^-26 of the guests as interstitials at 400 °C.", "r²SCAN": 0.54, "r²SCAN+rVV10": 0.57, "PBEsol": 0.62, "RPBE": 0.46}, {"member": "Ir", "note": "With vacancies in equilibrium, r²SCAN has only about 10^-54 of the guests as interstitials at 400 °C. Its own record lists a doubt.", "r²SCAN": 1.12, "r²SCAN+rVV10": 1.18, "PBEsol": 0.98, "RPBE": 0.83}, {"member": "Pt", "note": "In its lowest form the guest has taken a host atom's site, and pushed that atom out. With vacancies in equilibrium, r²SCAN has only about 10^-35 of the guests as interstitials at 400 °C. Its own record lists a doubt.", "r²SCAN+rVV10": 0.72, "PBEsol": 0.49, "RPBE": 0.91}]}, {"quantity": "log₁₀ of a lone interstitial's diffusivity in m²/s, in the fastest direction at 400 °C, by transition-state theory with the guest's own vibrations", "methods_and_checks": [{"for": ["Al", "Ti", "Cu", "Mo", "Ru", "Rh", "Pd", "Ta", "W", "β-W", "Ir", "Pt"], "about": "Calculated in VASP, in an ideal crystal, at r²SCAN's structures, which began from learned potentials' searches. The other methods are single points. We found no sound measurement for this sort of guest and host, so these values are unchecked."}, {"for": ["Co", "fcc Co", "Ni"], "about": "Calculated in VASP, in an ideal crystal, at RPBE's structures, which began from learned potentials' searches. The other methods are single points. We found no sound measurement for this sort of guest and host, so these values are unchecked."}], "members": [{"member": "Al", "note": "In its lowest form the guest has taken a host atom's site, and pushed that atom out. With vacancies in equilibrium, r²SCAN has only about 10^-21 of the guests as interstitials at 400 °C. Its own record lists a doubt.", "r²SCAN": -12.3, "r²SCAN+rVV10": -12.2, "PBEsol": -11.9, "RPBE": -12.7}, {"member": "Ti", "note": "With vacancies in equilibrium, r²SCAN has only about 10^-4 of the guests as interstitials at 400 °C.", "r²SCAN": -12.6, "r²SCAN+rVV10": -12.9, "PBEsol": -12.0, "RPBE": -11.3}, {"member": "Co", "note": "With vacancies in equilibrium, RPBE has only about 10^-26 of the guests as interstitials at 400 °C. Its own record lists a doubt.", "RPBE": -8.6, "r²SCAN": -9.4, "PBEsol": -8.5}, {"member": "fcc Co", "note": "With vacancies in equilibrium, RPBE has only about 10^-22 of the guests as interstitials at 400 °C. Its own record lists a doubt.", "RPBE": -10.2, "r²SCAN": -11.2}, {"member": "Ni", "note": "In its lowest form the guest has taken a host atom's site, and pushed that atom out. With vacancies in equilibrium, RPBE has only about 10^-27 of the guests as interstitials at 400 °C. Its own record lists a doubt.", "r²SCAN": -8.2, "PBEsol": -7.4}, {"member": "Cu", "note": "In its lowest form the guest has taken a host atom's site, and pushed that atom out. With vacancies in equilibrium, r²SCAN has only about 10^-23 of the guests as interstitials at 400 °C. Its own record lists a doubt.", "r²SCAN+rVV10": -10.7, "PBEsol": -10.2, "RPBE": -11.4}, {"member": "Mo", "note": "With vacancies in equilibrium, r²SCAN has only about 10^-33 of the guests as interstitials at 400 °C.", "r²SCAN": -8.6, "r²SCAN+rVV10": -8.6, "PBEsol": -8.3, "RPBE": -8.5}, {"member": "Ru", "note": "With vacancies in equilibrium, r²SCAN has only about 10^-40 of the guests as interstitials at 400 °C. Its own record lists a doubt.", "r²SCAN": -13.3, "r²SCAN+rVV10": -13.3, "PBEsol": -13.2, "RPBE": -12.5}, {"member": "Rh", "note": "With vacancies in equilibrium, r²SCAN has only about 10^-41 of the guests as interstitials at 400 °C. Its own record lists a doubt.", "r²SCAN+rVV10": -11.3, "PBEsol": -11.7, "RPBE": -10.2}, {"member": "Pd", "note": "In its lowest form the guest has taken a host atom's site, and pushed that atom out. With vacancies in equilibrium, r²SCAN has only about 10^-27 of the guests as interstitials at 400 °C. Its own record lists a doubt.", "r²SCAN+rVV10": -9.0, "PBEsol": -7.7, "RPBE": -10.3}, {"member": "Ta", "note": "With vacancies in equilibrium, r²SCAN has only about 10^-11 of the guests as interstitials at 400 °C.", "r²SCAN": -11.8, "r²SCAN+rVV10": -12.0, "PBEsol": -11.9, "RPBE": -10.7}, {"member": "W", "note": "With vacancies in equilibrium, r²SCAN has only about 10^-41 of the guests as interstitials at 400 °C. Its own record lists a doubt.", "r²SCAN": -9.4, "r²SCAN+rVV10": -9.4, "PBEsol": -9.2, "RPBE": -9.2}, {"member": "β-W", "note": "With vacancies in equilibrium, r²SCAN has only about 10^-26 of the guests as interstitials at 400 °C.", "r²SCAN": -10.7, "r²SCAN+rVV10": -10.9, "PBEsol": -11.3, "RPBE": -10.1}, {"member": "Ir", "note": "With vacancies in equilibrium, r²SCAN has only about 10^-54 of the guests as interstitials at 400 °C. Its own record lists a doubt.", "r²SCAN": -14.5, "r²SCAN+rVV10": -14.9, "PBEsol": -13.5, "RPBE": -12.3}, {"member": "Pt", "note": "In its lowest form the guest has taken a host atom's site, and pushed that atom out. With vacancies in equilibrium, r²SCAN has only about 10^-35 of the guests as interstitials at 400 °C. Its own record lists a doubt.", "r²SCAN+rVV10": -12.9, "PBEsol": -10.8, "RPBE": -14.3}]}]}